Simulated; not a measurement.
{"material": "F-43m BeTe(110) on R-3m CuInO₂(11-20)", "family": "junctions of semiconductors and insulators", "design": {"substrate": "CuInO2", "film": "BeTe", "fit": 1}, "method": "One abrupt interface between two stoichiometric slabs in vacuum, at 0 K, with the film strained to the substrate. Indices are on the axes of each space group's standard setting. Each crystal was relaxed beforehand in r²SCAN+rVV10 in VASP. The learned potential PET-MAD ranked its faces and endings, and with D3 chose the arrangement, and but for magnetic metals and some other magnets set the film's thinning and inner displacements and each slab's far face, which DFT holds as they are. r²SCAN+rVV10 in our DFT code (PAW, 480 eV, dipole correction) relaxed up to 6 Å on each side of the interface, and the same atoms of each slab alone, for up to three pairs of endings. The values are those of the pair with the highest work of separation less the cost of its two cuts, which is the potential's less what the bare slabs gain in DFT. Band edges are those of the unstrained bulk crystals in HSE06, plus any spin–orbit shift from r²SCAN in VASP, lined up by the atoms' potentials in each slab's middle, and followed to the interface along any field there.", "check_against_measurements": {"summary": "The valence offsets were compared with published measurements on 103 pairs, whatever face was measured, and the conduction offsets on 40, many of them derived from measured gaps. They were 0.91 and 0.93 eV off (root mean square). Half of the valence offsets were within 0.38 eV, but 19 missed by over 1 eV, and the worst by 3.9 eV. Sorted afterwards, those with a face that is said to be made neutral by a partly filled plane, or with a warning of a field, did no better than predicting no change, and those with a gap of over 6 eV were about 1.2 eV off. The work and the dipole are unchecked. About a fifth of the library was added after this comparison: most of its magnets, ordered alloys and semimetals, every crystal of over 24 atoms, and those with Pr, Nd or a noble gas.", "properties": {"valence offset": {"bar": "missed, with a mean error in a change of 0.92 eV, against a bar of 0.35 and 1.76 for predicting no change", "least_change_taken_as_resolved": "0.95 eV"}, "conduction offset": {"bar": "missed, with a mean error in a change of 0.70 eV, against a bar of 0.35 and 1.42 for predicting no change", "least_change_taken_as_resolved": "0.95 eV"}}}, "known_limit": "Our DFT code often warns that a k-mesh, which is shifted off Γ, lacks the crystal's symmetry. For 107 bulk crystals with that warning, the HSE06 gaps were within 0.1 eV of VASP's. Its effect on the slabs is untested.", "warnings": ["Nothing tests how far the two crystals would react in time, or whether this interface could be grown. Other faces, endings or oxygen contents can give very different values."], "caution": "Some of these results are doubtful; see the notes after them.", "substrate": {"formula": "CuInO2", "space_group": "R-3m", "lattice_lengths_A": [3.299, 3.299, 17.358], "face": "(11-20)", "cells_in_the_ending": 1, "outer_planes_before_relaxing": "CuInO₂, CuInO₂ at 1.6 Å", "on_the_relaxed_bare_face": "each element's outermost atom lies at a depth of 0.0 Å for O, 0.1 Å for In and 0.1 Å for Cu", "hse06_gap_eV": 1.69, "r2scan_rvv10_gap_without_spin_orbit_coupling_eV": 0.66, "spin_orbit_coupling_included": true, "bare_ionisation_energy_eV": 5.28, "bare_electron_affinity_eV": 3.59}, "film": {"formula": "BeTe", "space_group": "F-43m", "lattice_lengths_A": [5.645, 5.645, 5.645], "face": "(110)", "cells_in_the_ending": 1, "outer_planes_before_relaxing": "BeTe, BeTe at 2.0 Å", "on_the_relaxed_bare_face": "each element's outermost atom lies at a depth of 0.0 Å for Te and 0.7 Å for Be", "note": "The lattice lengths are the unstrained crystal's, and the bare levels the strained film's.", "hse06_gap_eV": 2.38, "r2scan_rvv10_gap_without_spin_orbit_coupling_eV": 2.3, "spin_orbit_coupling_included": true, "bare_ionisation_energy_eV": 5.34, "bare_electron_affinity_eV": 2.96}, "fit": "3 cells of BeTe(110) on 2 of CuInO₂(11-20), with [1-1-2] along [2-201], in 66.1 Å² and 172 atoms; the film is strained by +2.5% and −4.6% in the plane and −0.1% along its normal", "values": {"valence_offset_eV": 0.71, "conduction_offset_eV": 1.41, "work_of_separation_J_per_m2": 1.02, "shortest_distance_across_A": 1.51, "interface_dipole_eV": 0.77, "alignment": "staggered (type II), with the lower conduction edge in CuInO₂ and the higher valence edge in BeTe"}, "standard_errors": {}, "definitions": {"valence_offset_eV": "The film's valence edge less the substrate's.", "conduction_offset_eV": "The film's conduction edge less the substrate's.", "work_of_separation_J_per_m2": "The energy to part the interface into two relaxed slabs, with the film still strained.", "shortest_distance_across_A": "The shortest distance between an atom of the substrate and one of the film.", "interface_dipole_eV": "How far joining raises the film's levels against the substrate's, from where a common vacuum level puts them."}, "search": ["the learned potential PET-MAD, with D3's dispersion, relaxed 32 placings, and has a work of separation of 1.07 J/m² for this one", "CuInO₂ ends, before relaxing and in one cell of its face, in CuInO₂, CuInO₂ at 1.6 Å", "BeTe ends, before relaxing and in one cell of its face, in BeTe, BeTe at 2.0 Å"], "other_endings": [], "bonding": "shortest distance across 1.51 Å (Be–O, the film's atom first); contacts within 1.17 times their covalent radii and 0.7 Å of both atoms' shortest: Be–O 3.0 per nm² at 1.51–1.56 Å, Te–In 4.5 per nm² at 2.93–3.25 Å, Te–Cu 3.0 per nm² at 2.96–2.99 Å", "structure": {"cell_A": [[-3.81, 5.786, 0.0], [-7.619, -5.786, 0.0], [0.0, 0.0, 56.0]], "symbols": "Cu In O O Cu In O O Cu In O O Cu In O O Cu In O O Cu In O O Cu In O O Cu In O O Cu In O O Cu In O O Cu In O O Cu In O O Cu In O O Cu In O O Cu In O O Cu In O O Cu In O O Cu In O O Cu In O O Cu In O O Cu In O O Cu In O O Cu In O O Cu In O O Cu In O O Cu In O O Cu In O O Cu In O O Be Te Be Te Be Te Be Te Be Te Be Te Be Te Be Te Be Te Be Te Be Te Be Te Be Te Be Te Be Te Be Te Be Te Be Te Be Te Be Te Be Te Be Te Be Te Be Te Be Te Be Te Be Te Be Te Be Te Be Te", "substrate_atoms": 112, "positions_from_the_learned_potential_A": [[-2.86, -0.01, 7.42], [-6.67, -2.91, 7.38], [-8.39, -1.83, 7.29], [-3.03, 1.81, 7.3], [-3.81, 5.78, 9.03], [-1.9, 2.89, 8.81], [-3.77, 3.97, 8.95], [-7.66, -3.98, 8.96], [-2.85, -0.0, 10.53], [-6.67, -2.89, 10.57], [-8.57, -1.83, 10.53], [-2.85, 1.83, 10.54], [-0.0, 0.0, 12.18], [-1.9, 2.89, 12.18], [-3.81, 3.95, 12.18], [-7.62, -3.95, 12.18], [-2.86, 0.0, 13.83], [-6.67, -2.89, 13.83], [-8.57, -1.83, 13.83], [-2.86, 1.83, 13.83], [-0.0, 0.0, 15.48], [-1.9, 2.89, 15.48], [-3.81, 3.95, 15.48], [-7.62, -3.95, 15.48], [-2.86, 0.0, 17.13], [-6.67, -2.89, 17.13], [-8.57, -1.83, 17.13], [-2.86, 1.83, 17.13], [-0.0, 0.0, 18.78], [-1.9, 2.89, 18.78], [-3.81, 3.95, 18.78], [-7.62, -3.95, 18.78], [-2.86, 0.0, 20.43], [-6.67, -2.89, 20.43], [-8.57, -1.83, 20.43], [-2.86, 1.83, 20.43], [-0.0, 0.0, 22.08], [-1.9, 2.89, 22.08], [-3.81, 3.95, 22.08], [-7.62, -3.95, 22.08], [-2.86, 0.0, 23.73], [-6.67, -2.89, 23.73], [-8.57, -1.83, 23.73], [-2.86, 1.83, 23.73], [-7.62, -5.73, 25.28], [-9.55, -2.83, 25.41], [-3.8, 4.02, 25.2], [-7.62, -3.91, 25.41], [-2.89, 0.24, 26.98], [-6.63, -2.9, 27.02], [-8.46, -1.74, 26.98], [-2.95, 2.07, 27.08], [-5.9, 0.15, 28.15], [-9.68, -1.97, 28.74], [-3.66, 4.77, 27.8], [-8.84, -3.76, 29.37], [-8.57, -0.01, 7.42], [-4.76, 2.88, 7.38], [-2.68, -1.83, 7.29], [-8.75, 1.81, 7.3], [-5.72, -0.01, 9.03], [-7.62, 2.89, 8.81], [-5.68, -1.82, 8.95], [-5.75, 1.8, 8.96], [-8.57, -0.0, 10.53], [-4.76, 2.89, 10.57], [-2.86, -1.83, 10.53], [-8.57, 1.83, 10.54], [-5.71, 0.0, 12.18], [-3.81, -2.89, 12.18], [-5.71, -1.83, 12.18], [-5.71, 1.83, 12.18], [-8.57, 0.0, 13.83], [-4.76, 2.89, 13.83], [-2.86, -1.83, 13.83], [-8.57, 1.83, 13.83], [-5.71, 0.0, 15.48], [-3.81, -2.89, 15.48], [-5.71, -1.83, 15.48], [-5.71, 1.83, 15.48], [-8.57, 0.0, 17.13], [-4.76, 2.89, 17.13], [-2.86, -1.83, 17.13], [-8.57, 1.83, 17.13], [-5.71, 0.0, 18.78], [-3.81, -2.89, 18.78], [-5.71, -1.83, 18.78], [-5.71, 1.83, 18.78], [-8.57, 0.0, 20.43], [-4.76, 2.89, 20.43], [-2.86, -1.83, 20.43], [-8.57, 1.83, 20.43], [-5.71, 0.0, 22.08], [-3.81, -2.89, 22.08], [-5.71, -1.83, 22.08], [-5.71, 1.83, 22.08], [-8.57, 0.0, 23.73], [-4.76, 2.89, 23.73], [-2.86, -1.83, 23.73], [-8.57, 1.83, 23.73], [-5.75, 0.05, 25.5], [-3.81, -2.84, 25.37], [-5.71, -1.79, 25.34], [-5.72, 1.89, 25.46], [-8.27, 0.1, 26.9], [-4.76, 3.14, 27.01], [-2.83, -1.62, 26.95], [-8.46, 1.91, 27.1], [-0.57, 0.59, 28.33], [-3.8, -2.46, 28.66], [-5.72, -1.71, 28.41], [-5.85, 2.02, 28.87], [-3.7, -2.16, 48.05], [-5.61, 2.45, 48.71], [-5.61, 1.16, 46.64], [-3.71, -0.33, 46.55], [-3.71, -1.76, 44.57], [-5.61, 2.55, 44.59], [-5.61, 1.14, 42.6], [-3.71, -0.33, 42.6], [-3.71, -1.75, 40.61], [-5.61, 2.56, 40.61], [-5.61, 1.14, 38.61], [-3.71, -0.33, 38.61], [-3.71, -1.75, 36.62], [-5.61, 2.56, 36.62], [-5.62, 1.15, 34.58], [-3.7, -0.32, 34.63], [-3.63, -1.67, 32.6], [-5.64, 2.5, 32.51], [-5.64, 1.29, 30.23], [-3.62, -0.27, 30.58], [-7.51, -2.16, 48.05], [-5.61, -3.34, 48.71], [-9.42, 1.16, 46.64], [-7.52, -0.33, 46.55], [-7.52, -1.76, 44.57], [-5.61, -3.24, 44.59], [-9.42, 1.14, 42.6], [-7.52, -0.33, 42.6], [-7.52, -1.75, 40.61], [-5.61, -3.22, 40.61], [-9.42, 1.14, 38.61], [-7.52, -0.33, 38.61], [-7.52, -1.75, 36.62], [-5.61, -3.22, 36.62], [-9.43, 1.17, 34.64], [-7.53, -0.31, 34.63], [-7.58, -1.69, 32.62], [-5.61, -3.07, 32.69], [-9.4, 0.85, 31.32], [-7.59, -0.34, 30.53], [-3.7, 3.62, 48.05], [-1.8, 2.45, 48.71], [-1.8, 1.16, 46.64], [-3.71, 5.46, 46.55], [-3.71, 4.03, 44.57], [-1.8, 2.55, 44.59], [-1.8, 1.14, 42.6], [-3.71, 5.45, 42.6], [-3.71, 4.04, 40.61], [-1.8, 2.56, 40.61], [-1.8, 1.14, 38.61], [-3.71, 5.45, 38.61], [-3.71, 4.04, 36.62], [-1.8, 2.56, 36.62], [-1.78, 1.12, 34.67], [-3.7, 5.44, 34.69], [-3.71, 3.89, 32.84], [-1.77, 2.5, 32.69], [-1.58, 1.21, 30.58], [-3.61, 5.28, 30.93]], "relaxed_positions_A": [[-2.86, -0.01, 7.42], [-6.67, -2.91, 7.38], [-8.39, -1.83, 7.29], [-3.03, 1.81, 7.3], [-3.81, 5.78, 9.03], [-1.9, 2.89, 8.81], [-3.77, 3.97, 8.95], [-7.66, -3.98, 8.96], [-2.85, -0.0, 10.53], [-6.67, -2.89, 10.57], [-8.57, -1.83, 10.53], [-2.85, 1.83, 10.54], [0.0, 0.0, 12.18], [-1.9, 2.89, 12.18], [-3.81, 3.95, 12.18], [-7.62, -3.95, 12.18], [-2.86, 0.0, 13.83], [-6.67, -2.89, 13.83], [-8.57, -1.83, 13.83], [-2.86, 1.83, 13.83], [0.0, 0.0, 15.48], [-1.9, 2.89, 15.48], [-3.81, 3.95, 15.48], [-7.62, -3.95, 15.48], [-2.86, 0.0, 17.13], [-6.67, -2.89, 17.13], [-8.57, -1.83, 17.13], [-2.86, 1.83, 17.13], [0.0, 0.0, 18.78], [-1.9, 2.89, 18.78], [-3.81, 3.95, 18.78], [-7.62, -3.95, 18.78], [-2.86, 0.0, 20.43], [-6.67, -2.89, 20.43], [-8.57, -1.83, 20.43], [-2.86, 1.83, 20.43], [0.0, 0.0, 22.08], [-1.9, 2.89, 22.08], [-3.81, 3.95, 22.08], [-7.62, -3.95, 22.08], [-2.86, 0.0, 23.73], [-6.67, -2.89, 23.73], [-8.57, -1.83, 23.73], [-2.86, 1.83, 23.73], [-7.63, -5.74, 25.3], [-9.55, -2.84, 25.4], [-3.81, 4.02, 25.21], [-7.63, -3.91, 25.41], [-2.91, 0.24, 26.98], [-6.64, -2.9, 27.01], [-8.46, -1.74, 26.98], [-2.94, 2.07, 27.1], [-5.88, 0.14, 28.11], [-9.68, -2.01, 28.71], [-3.7, 4.74, 27.85], [-8.79, -3.76, 29.36], [-8.57, -0.01, 7.42], [-4.76, 2.88, 7.38], [-2.68, -1.83, 7.29], [-8.75, 1.81, 7.3], [-5.72, -0.01, 9.03], [-7.62, 2.89, 8.81], [-5.68, -1.82, 8.95], [-5.75, 1.8, 8.96], [-8.57, -0.0, 10.53], [-4.76, 2.89, 10.57], [-2.86, -1.83, 10.53], [-8.57, 1.83, 10.54], [-5.71, 0.0, 12.18], [-3.81, -2.89, 12.18], [-5.71, -1.83, 12.18], [-5.71, 1.83, 12.18], [-8.57, 0.0, 13.83], [-4.76, 2.89, 13.83], [-2.86, -1.83, 13.83], [-8.57, 1.83, 13.83], [-5.71, 0.0, 15.48], [-3.81, -2.89, 15.48], [-5.71, -1.83, 15.48], [-5.71, 1.83, 15.48], [-8.57, 0.0, 17.13], [-4.76, 2.89, 17.13], [-2.86, -1.83, 17.13], [-8.57, 1.83, 17.13], [-5.71, 0.0, 18.78], [-3.81, -2.89, 18.78], [-5.71, -1.83, 18.78], [-5.71, 1.83, 18.78], [-8.57, 0.0, 20.43], [-4.76, 2.89, 20.43], [-2.86, -1.83, 20.43], [-8.57, 1.83, 20.43], [-5.71, 0.0, 22.08], [-3.81, -2.89, 22.08], [-5.71, -1.83, 22.08], [-5.71, 1.83, 22.08], [-8.57, 0.0, 23.73], [-4.76, 2.89, 23.73], [-2.86, -1.83, 23.73], [-8.57, 1.83, 23.73], [-5.73, 0.05, 25.48], [-3.81, -2.84, 25.37], [-5.71, -1.8, 25.35], [-5.72, 1.89, 25.46], [-8.29, 0.1, 26.91], [-4.77, 3.13, 27.01], [-2.85, -1.62, 26.94], [-8.46, 1.91, 27.1], [-0.59, 0.59, 28.3], [-3.8, -2.48, 28.65], [-5.73, -1.72, 28.43], [-5.84, 2.02, 28.85], [-3.7, -2.16, 48.08], [-5.61, 2.45, 48.74], [-5.61, 1.16, 46.67], [-3.7, -0.32, 46.58], [-3.7, -1.75, 44.6], [-5.61, 2.55, 44.62], [-5.61, 1.15, 42.63], [-3.71, -0.33, 42.63], [-3.71, -1.74, 40.64], [-5.61, 2.57, 40.64], [-5.61, 1.15, 38.64], [-3.71, -0.33, 38.64], [-3.71, -1.74, 36.65], [-5.61, 2.57, 36.65], [-5.62, 1.16, 34.6], [-3.7, -0.32, 34.65], [-3.64, -1.66, 32.61], [-5.63, 2.51, 32.54], [-5.62, 1.28, 30.21], [-3.62, -0.27, 30.57], [-7.51, -2.16, 48.08], [-5.61, -3.33, 48.74], [-9.42, 1.16, 46.67], [-7.51, -0.32, 46.58], [-7.51, -1.75, 44.6], [-5.61, -3.23, 44.62], [-9.42, 1.15, 42.63], [-7.52, -0.33, 42.63], [-7.52, -1.74, 40.64], [-5.61, -3.22, 40.64], [-9.42, 1.15, 38.64], [-7.52, -0.33, 38.64], [-7.52, -1.74, 36.65], [-5.61, -3.22, 36.65], [-9.43, 1.17, 34.67], [-7.53, -0.31, 34.65], [-7.58, -1.69, 32.63], [-5.6, -3.08, 32.7], [-9.39, 0.83, 31.32], [-7.57, -0.35, 30.54], [-3.7, 3.63, 48.08], [-1.8, 2.45, 48.74], [-1.8, 1.16, 46.67], [-3.7, 5.47, 46.58], [-3.7, 4.03, 44.6], [-1.8, 2.55, 44.62], [-1.8, 1.15, 42.63], [-3.71, 5.46, 42.63], [-3.71, 4.04, 40.64], [-1.8, 2.57, 40.64], [-1.8, 1.15, 38.64], [-3.71, 5.46, 38.64], [-3.71, 4.04, 36.65], [-1.8, 2.57, 36.65], [-1.78, 1.13, 34.69], [-3.7, 5.45, 34.72], [-3.71, 3.9, 32.85], [-1.76, 2.51, 32.7], [-1.56, 1.21, 30.58], [-3.61, 5.28, 30.94]], "largest_force_eV_per_A": 0.062}, "notes_on_the_results": {"warnings": ["The joined cell has rearranged, moving an atom of O in CuInO₂ by 1.4 Å, and another search could end elsewhere."]}, "run_times": ["structure search with the learned potential PET-MAD and D3 (172 atoms): 305 s on 16 vCPUs (AMD EPYC).", "r²SCAN+rVV10 potentials and edges of a bulk crystal in our DFT code, 2 runs (2 to 4 atoms): 4 to 5 s each on 16 vCPUs (AMD EPYC).", "HSE06 band edges of a bulk crystal in our DFT code, 2 runs (2 to 4 atoms): 6 to 9 s each on 16 vCPUs (AMD EPYC, Intel Xeon).", "r²SCAN+rVV10 relaxation of a slab in our DFT code, 3 runs (60 to 172 atoms): 28 to 186 s each on 16 vCPUs (AMD EPYC, Intel Xeon).", "r²SCAN+rVV10 single point of a slab in our DFT code, 3 runs (60 to 172 atoms): 29 to 347 s each on 16 vCPUs (AMD EPYC, Intel Xeon)."]}